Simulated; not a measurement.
{"reaction": "Si(CH3)4 + AlH3 → SiH(CH3)3 + AlH2(CH3)", "what": "Exchange of ligands in the gas: CH3 on Si changes places with H on the Al of AlH3.", "about": "One reaction of two uncharged molecules in the gas. The first is a precursor for atomic layer or chemical vapour deposition, a fragment of one or the product of its earlier exchanges, and the other a co-reactant, etchant, by-product or radical that it may meet. Such reactions run where doses overlap, and are only analogues of those on a surface. The reaction was listed by rule, so the same pair may react faster in another way, and its molecules may never have been made. Each is taken as a monomer, though some, such as BH3 and many of Al's, dimerise. Formulas show which atoms are joined, and no multiple bonds.", "method": {"program": "PySCF 2.15.1, in Gaussian basis sets with density fitting. Elements beyond Kr have scalar-relativistic core potentials, and lighter ones no relativity.", "search": "The learned potential OrbMol-v2 searched each molecule's shapes, conformers and spins. It sought the path from random guesses with the bonds half made, and by drawing the free molecules together, and followed each saddle down on both sides. Isomers of one complex are taken to interconvert freely.", "structures": "The lowest few forms of each molecule and the lowest path's saddles were relaxed in ωB97X-D3(BJ), in def2-TZVP with def2-SVP on C and H. So were that path's intermediates, and the reactants' complex and the deepest one where the potential binds them by over 34 kJ/mol, in one whole spin. That functional also gave the harmonic vibrations (by finite differences), the dipoles, the Mayer bond orders and the Hirshfeld charges, whose free atoms are spherical, spin-restricted Hartree–Fock ones.", "energies": "Single points on those structures in def2-TZVPD, with no counterpoise correction. ωB97M-V is the main method, and each molecule has the spin that is lowest in it. Open shells are unrestricted, and so is a singlet saddle, pair's complex or molecule with a partly filled d shell, where ωB97X-D3(BJ) finds that lower. Those states were tested for stability only in that functional, from which the others start. The d⁰ molecules of Cr, Ru and Os were tested too, unless a doubt says otherwise, but are taken as open shells only where all four functionals prefer that by 8 kJ/mol or more, since exact exchange favours it. Other singlet molecules are restricted and untested. r²SCAN has no exact exchange, and usually puts barriers too low. Spin–orbit coupling is left out, but for the levels of free O, OH and halogen atoms, which are from separate first-order PBE0 runs in our DFT code.", "CCSD(T)": "On restricted Hartree–Fock orbitals with a frozen core, in def2-TZVPP, plus MP2's change on going to def2-QZVPP. It isn't extrapolated to a complete basis. Transition metals' outer s and p shells, and the d shells of Ga to Br and In to I, are correlated in these valence bases with no counterpoise correction, which overbinds their saddles and complexes (by up to 26 kJ/mol, or 39%, in a few tests in MP2).", "thermal_terms": "Ideal gases at 1 bar, of rigid rotors with unscaled harmonic vibrations, each in one conformer. The entropy of modes under about 100 cm⁻¹ is damped by Grimme's formula. All the methods share these terms.", "rates": "Transition-state theory from the free reactants over each saddle, with Eckart's tunnelling. That is in series with their meeting, as hard spheres 5 Å across, and with the products' parting, by detailed balance with such a meeting (or for a single product, with its falling apart at kT/h). They're forward rates, in the limit of high pressure, with any complex in a steady state. An error of 10 kJ/mol changes one eightfold at 300 °C. The shared entropies' error can be tenfold too, and isn't in the spread."}, "known_errors": ["Against measurements on small molecules, ωB97M-V missed three of our five marks. Its reaction enthalpies are off by 7 kJ/mol on average (8%) in 27 cases with no transition metal, which passed, and by 20 (24%) in 14 with one, which missed. Its 16 rates of abstraction are off threefold on average, which passed. Its 12 other rates are off twentyfold, and their changes between like cases by 106%, which missed. The worst are its only two of transition metals: Ti(NMe2)4 with NH3 is ten million times too slow, for no known reason, and Fe(CO)4 with H2, which changes spin, 20,000 times too fast. Its 20 activation energies are off by 7 kJ/mol (42%), which missed. In that order CCSD(T), which lacks that Ti case, is off by 6%, 16%, elevenfold, eightfold and 21%. Four more cases have no calculated rate. Nearly all the rates are of silanes and germanes, and none is of Mo, W, Ru, Rh or Ir, nor of an exchange between centres, a silylation, an addition to an oxo or a transfer of O.", "In 47 random cases with a rate, most of them small, a separate search from other random starts gave one over ten times higher in 1 (2%), by 300,000 times, and over ten times lower in 2.", "DFT refines only the potential's lowest saddle for a stage, unless that fails. "], "molecules": {"Si(CH3)4": {"spin": "singlet", "reacting_bonds": ["Si–C 1.88 Å, order 1.12"], "charges_e": ["Si +0.39"], "dipole_D": 0.0, "symmetry_number": 12}, "AlH3": {"spin": "singlet", "reacting_bonds": ["Al–H 1.59 Å, order 0.95"], "charges_e": ["Al +0.49"], "dipole_D": 0.0, "symmetry_number": 6}, "SiH(CH3)3": {"spin": "singlet", "reacting_bonds": ["Si–H 1.49 Å, order 0.94"], "charges_e": ["Si +0.36"], "dipole_D": 0.64, "symmetry_number": 3}, "AlH2(CH3)": {"spin": "singlet", "reacting_bonds": ["Al–C 1.95 Å, order 1.07"], "charges_e": ["Al +0.52"], "dipole_D": 0.82, "symmetry_number": 2}}, "reaction_enthalpy_at_298_K_kJ_mol": {"ωB97M-V": 2.5, "PW6B95-D3(BJ)": -0.1, "PBE0-D3(BJ)": 1.5, "r²SCAN-D4": 0.0, "CCSD(T)": 2.4, "range": "2.6 kJ/mol, of values near zero", "signs": "too near zero to tell"}, "of_which_zero_point_kJ_mol": 2.6, "reaction_entropy_at_298_K_J_mol_K": 39.6, "ωB97M-V_reaction_free_energy_at_1_bar_kJ_mol": {"100 °C": -12.0, "200 °C": -15.4, "300 °C": -18.7, "400 °C": -22.0}, "paths": [{"whole_spin": "singlet", "tries": 128, "path": "The lowest found. A lower one may exist.", "stages": [{"saddle_between": "the reactants' complex and the products' complex, by descents on the potential, whose saddle is like this one", "imaginary_mode_cm-1": "283i", "enthalpy_over_the_free_reactants_at_298_K_kJ_mol": {"ωB97M-V": 90.0, "PW6B95-D3(BJ)": 79.5, "PBE0-D3(BJ)": 76.2, "r²SCAN-D4": 73.3, "CCSD(T)": 93.4, "range": "20.1 kJ/mol, 24% of their mean size", "signs": "agree"}, "of_which_zero_point_kJ_mol": 13.7, "entropy_at_298_K_J_mol_K": -145.2, "parting": ["Si–C 2.43 Å, order 0.40", "Al–H 1.64 Å, order 0.47"], "forming": ["Si–H 1.71 Å, order 0.41", "Al–C 2.04 Å, order 0.72"], "other_bonds_between_the_two": ["Si–Al 2.68 Å, order 0.29"], "charge_on_the_first_reactants_atoms_e": 0.11, "structure_Å": "C 0.00 0.00 0.00; H 0.44 0.49 0.88; H 0.48 -0.99 -0.10; H 0.27 0.58 -0.89; Si -1.85 -0.37 0.16; C -1.93 -1.37 1.74; H -1.01 -1.95 1.90; H -2.79 -2.05 1.74; H -2.06 -0.69 2.60; C -1.92 2.06 0.26; H -2.43 3.05 0.35; H -1.40 2.11 -0.70; H -1.20 2.05 1.08; C -2.26 -1.18 -1.48; H -1.40 -1.74 -1.87; H -2.52 -0.41 -2.22; H -3.12 -1.86 -1.38; Al -3.84 1.40 0.46; H -4.34 1.67 1.94; H -4.66 1.78 -0.85; H -3.54 -0.22 0.35"}], "lowest_complexes_found": [{"what": "the products' complex", "enthalpy_over_the_free_reactants_at_298_K_kJ_mol": {"ωB97M-V": -33.3, "PW6B95-D3(BJ)": -40.4, "PBE0-D3(BJ)": -40.3, "r²SCAN-D4": -40.9, "range": "7.6 kJ/mol, 20% of their mean size", "signs": "agree"}, "entropy_at_298_K_J_mol_K": -103.8, "parting": ["Si–C 3.95 Å, order 0.00", "Al–H 1.89 Å, order 0.22"], "forming": ["Si–H 1.52 Å, order 0.71", "Al–C 1.96 Å, order 1.06"], "other_bonds_between_the_two": ["Si–Al 3.07 Å, order 0.15"], "charge_on_the_first_reactants_atoms_e": 0.05}]}], "rates": {"°C": [100, 200, 300, 400], "log10_rate_constant_cm3_per_molecule_and_s": {"ωB97M-V": [-26.6, -23.9, -22.1, -20.8], "PW6B95-D3(BJ)": [-25.2, -22.7, -21.1, -20.0], "PBE0-D3(BJ)": [-24.7, -22.4, -20.8, -19.7], "r²SCAN-D4": [-24.3, -22.0, -20.5, -19.5], "CCSD(T)": [-27.1, -24.3, -22.4, -21.0], "range": [2.8, 2.3, 1.9, 1.5]}, "ωB97M-V_log10_chance_per_collision": [-17.3, -14.6, -12.8, -11.6], "ωB97M-V_limited_at_300_°C_by": "a saddle", "ωB97M-V_tunnelling_factor_at_the_highest_saddle": [1.1, 1.0, 1.0, 1.0]}, "run_times": ["search over shapes, conformers and spins, with the learned potential OrbMol-v2, 4 runs (4 to 17 atoms): 13 to 30 s each on 4 vCPUs (AMD EPYC, Intel Xeon).", "ωB97X-D3(BJ) relaxations and vibrations, and single points in four functionals, in PySCF (17 atoms): 282 s on 8 vCPUs (AMD EPYC).", "ωB97X-D3(BJ) relaxations and vibrations, and single points in four functionals, in PySCF, 3 runs (4 to 14 atoms): 15 to 213 s each on 4 vCPUs (AMD EPYC).", "search for a reaction's path, with the learned potential OrbMol-v2, 2 runs (21 atoms): 347 to 581 s each on 16 vCPUs (AMD EPYC, Intel Xeon).", "ωB97X-D3(BJ) saddle search and vibrations, and single points in four functionals, in PySCF (21 atoms): 562 s on 8 vCPUs (AMD EPYC).", "ωB97X-D3(BJ) relaxation of a complex, its vibrations, and single points in four functionals, in PySCF (21 atoms): 752 s on 8 vCPUs (AMD EPYC).", "CCSD(T) in a triple-zeta basis, and MP2 in that and a quadruple-zeta one, in PySCF, 2 runs (17 to 21 atoms): 1,135 to 2,866 s each on 16 vCPUs (AMD EPYC).", "CCSD(T) in a triple-zeta basis, and MP2 in that and a quadruple-zeta one, in PySCF, 2 runs (4 to 7 atoms): 7 to 32 s each on 4 vCPUs (AMD EPYC).", "CCSD(T) in a triple-zeta basis, and MP2 in that and a quadruple-zeta one, in PySCF (14 atoms): 525 s on 8 vCPUs (Intel Xeon)."]}